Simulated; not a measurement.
{"material": "amorphous Si₇₁Sc₂₉ oxide", "family": "silicate, aluminate and oxynitride glasses", "design": {"Al": 0, "Mg": 0, "Sr": 0, "La": 0, "Y": 0, "Sc": 29, "Ta": 0, "Ti": 0, "nitrogen": 0}, "nominal_atomic_percent": {"Si": 24.87, "Sc": 10.16, "O": 64.97}, "method": "One small cell of this glass, which a learned potential quenched from the melt. r²SCAN in the DFT code relaxed the atoms without spin, in a cell whose volume the potential had set, and HSE06 was run on the result. A gap lies between a cell's highest filled and lowest empty levels at Γ, so tail and defect states count. The formation energy is from the elements' crystals and O₂ and N₂ molecules, with no correction. The quench is many orders of magnitude faster than any real melt's, and the glass has no hydrogen or pores, so a deposited film may be denser or lighter. This composition may crystallise or unmix when it is really melted.", "check_against_measurements": "None of these values has been checked against measurements.", "atoms_in_the_cell": {"O": 52, "Sc": 8, "Si": 20}, "shows_crystalline_order": false, "formation_energy_ev_per_atom": -3.094, "r2scan_gap_ev": 4.364, "hse06_gap_ev": 5.727, "relaxation": {"converged": true, "steps": 8, "energy_change_ev": -0.193, "largest_force_left_ev_per_angstrom": 0.05}, "structure_from_the_learned_potential": {"cubic_cell_side_angstrom": 10.442, "positions_angstrom": {"O": [[9.895, 2.748, 3.155], [0.87, 10.38, 6.515], [7.275, 8.875, 6.518], [3.867, 8.728, 2.704], [9.793, 7.334, 7.53], [2.912, 9.874, 0.556], [6.145, 5.824, 0.079], [4.702, 8.922, 7.009], [1.846, 3.824, 5.896], [2.683, 7.142, 0.79], [8.133, 7.057, 4.86], [7.522, 2.032, 4.39], [6.281, 0.313, 1.994], [1.953, 1.929, 0.163], [8.537, 9.59, 4.256], [6.398, 7.652, 8.662], [2.925, 6.334, 5.367], [8.474, 3.817, 1.372], [5.795, 3.62, 5.653], [2.952, 9.639, 5.012], [5.005, 8.25, 0.36], [9.032, 0.499, 2.124], [1.156, 10.433, 9.146], [8.592, 3.015, 8.833], [10.116, 8.616, 2.3], [5.604, 4.786, 2.89], [0.607, 0.059, 3.905], [7.857, 8.892, 0.976], [5.641, 6.78, 6.141], [9.261, 0.591, 8.128], [4.031, 6.549, 9.064], [0.858, 3.862, 1.37], [7.671, 5.04, 7.263], [9.89, 7.834, 10.236], [8.499, 4.496, 4.301], [5.992, 8.751, 4.252], [3.665, 0.841, 8.816], [10.188, 4.551, 7.184], [0.692, 5.447, 4.251], [6.643, 1.162, 8.162], [1.367, 6.627, 8.983], [4.965, 2.324, 3.47], [5.36, 0.889, 5.417], [8.058, 1.064, 10.434], [9.364, 5.475, 9.382], [9.805, 2.528, 5.704], [0.885, 2.21, 7.772], [0.667, 8.195, 5.108], [3.671, 3.341, 1.496], [8.769, 6.456, 1.848], [2.577, 4.622, 10.026], [3.108, 4.301, 3.735]], "Sc": [[4.04, 7.926, 5.114], [4.981, 0.454, 7.409], [4.968, 10.324, 3.422], [9.964, 4.857, 2.672], [10.025, 6.729, 5.698], [6.877, 5.282, 5.509], [9.708, 2.371, 1.179], [7.104, 5.192, 1.593]], "Si": [[8.899, 2.897, 4.407], [4.358, 3.759, 2.898], [10.2, 6.856, 8.991], [5.954, 2.279, 4.822], [5.416, 7.038, 9.796], [1.336, 9.654, 5.147], [9.737, 9.894, 3.22], [2.281, 3.459, 0.667], [2.508, 0.543, 9.876], [8.063, 1.448, 8.8], [7.479, 8.561, 4.918], [2.188, 5.03, 4.826], [0.526, 3.246, 6.596], [2.648, 6.234, 9.847], [8.848, 4.506, 8.186], [6.04, 8.002, 7.147], [9.147, 7.908, 1.204], [0.416, 0.637, 7.866], [7.649, 0.037, 1.247], [3.583, 8.495, 1.137]]}}, "structure_relaxed_by_dft": {"cubic_cell_side_angstrom": 10.442, "positions_angstrom": {"O": [[9.935, 2.751, 3.193], [0.787, 10.242, 6.586], [7.332, 8.883, 6.495], [3.831, 8.946, 2.591], [9.759, 7.312, 7.538], [2.919, 9.988, 0.424], [6.169, 5.909, 0.136], [4.785, 8.977, 7.109], [1.859, 3.764, 5.882], [2.681, 7.275, 0.712], [8.068, 7.014, 4.85], [7.523, 2.02, 4.351], [6.376, 0.292, 1.978], [1.912, 2.027, 0.108], [8.463, 9.537, 4.162], [6.502, 7.676, 8.709], [2.918, 6.298, 5.437], [8.518, 3.802, 1.384], [5.798, 3.591, 5.629], [2.851, 9.462, 5.137], [5.01, 8.347, 0.307], [9.121, 0.475, 2.122], [1.013, 0.053, 9.207], [8.552, 3.02, 8.795], [10.169, 8.573, 2.301], [5.64, 4.747, 2.861], [0.585, 0.0, 3.98], [7.944, 8.889, 0.951], [5.67, 6.812, 6.242], [9.156, 0.583, 8.072], [4.087, 6.589, 9.059], [0.872, 3.894, 1.416], [7.709, 5.064, 7.247], [9.975, 7.777, 10.248], [8.49, 4.487, 4.322], [5.934, 8.685, 4.276], [3.499, 0.925, 8.642], [10.204, 4.542, 7.164], [0.71, 5.417, 4.268], [6.569, 1.176, 8.263], [1.409, 6.635, 8.894], [4.964, 2.292, 3.456], [5.391, 0.86, 5.4], [8.13, 1.085, 0.007], [9.405, 5.447, 9.372], [9.779, 2.509, 5.702], [0.839, 2.159, 7.729], [0.496, 8.121, 5.072], [3.672, 3.335, 1.495], [8.782, 6.436, 1.852], [2.587, 4.714, 10.097], [3.147, 4.322, 3.737]], "Sc": [[4.042, 7.891, 5.334], [4.942, 0.531, 7.392], [5.057, 10.285, 3.369], [9.993, 4.854, 2.699], [9.936, 6.635, 5.725], [6.836, 5.276, 5.542], [9.758, 2.378, 1.237], [7.124, 5.182, 1.593]], "Si": [[8.882, 2.895, 4.414], [4.382, 3.738, 2.893], [10.238, 6.824, 8.97], [5.958, 2.256, 4.801], [5.454, 7.1, 9.805], [1.244, 9.532, 5.21], [9.75, 9.826, 3.232], [2.284, 3.517, 0.683], [2.425, 0.636, 9.783], [8.022, 1.462, 8.814], [7.446, 8.522, 4.905], [2.199, 5.0, 4.845], [0.514, 3.223, 6.573], [2.68, 6.306, 9.816], [8.867, 4.499, 8.172], [6.128, 8.051, 7.206], [9.204, 7.872, 1.2], [0.315, 0.61, 7.862], [7.746, 0.031, 1.236], [3.577, 8.633, 1.037]]}}, "run_times": ["a learned potential's quench at 7 K/ps in LAMMPS, 4 melts to a run, 4 runs (397 to 402 atoms): 4,138 to 4,921 s each on 4 vCPUs (AMD EPYC, Intel Xeon).", "a learned potential's quench of 6 small cells in LAMMPS (80 atoms): 175 s on 4 vCPUs (AMD EPYC).", "r²SCAN relaxation, 6 runs (80 atoms): 29 to 78 s each on 16 vCPUs (AMD EPYC, Intel Xeon).", "r²SCAN single point, 6 runs (80 atoms): 6 to 13 s each on 16 vCPUs (AMD EPYC, Intel Xeon).", "HSE06 single point, 6 runs (80 atoms): 18 to 39 s each on 16 vCPUs (AMD EPYC, Intel Xeon)."]}